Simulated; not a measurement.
{"subject": "Diffusion of P in place of Al, with one Al vacancy, along the (211) twin boundary of CuAl2 (θ phase)", "series": ["Vacancies, alone or with a guest, diffusing along the (211) twin boundary of CuAl2 (θ phase), in which the moving element changes", "Diffusion of P in place of Al, with one Al vacancy, along grain boundaries of CuAl2 (θ phase), in which the boundary changes"], "method": "Plane-wave PAW r²SCAN, at a cutoff of 450 eV, with no spin–orbit coupling, zero-point energy, tunnelling or entropy. The periodic cell has 144 sites and one defect, 8.4 Å from its images. Its size is fixed, as are the atoms at its second boundary, 14.1 Å away. The perfect crystal's cell has 96 sites, and meshes that are about as dense. A learned potential proposed the defect's forms and the hops between them, some of several atoms at once, within about 4.5 Å of the boundary. An optimiser of ours then relaxed on r²SCAN's forces the forms that might be lowest, and the forms and saddles of the lowest routes, aiming at 0.03 eV/Å, on 5 k-points and with a Gaussian smearing of 0.25 eV. Those runs had no spin. It passed by those of the host's hops that the potential, corrected by the case's DFT results, put about 0.3 eV or more under their route's top. Hops in which atoms pass from site to site in a ring round the cell, or that take an antisite about half its width from the rest of the defect, were left out. Each relaxed hop was traced from end to end, in steps that move no atom by more than about 1 Å, so a short one may have no points but its ends and its top. No frequencies were calculated. Each energy is a single point on 27 k-points, with a search for lower electronic states, extrapolated from a smearing of 0.15 eV. There the program solves a few k-points and interpolates to the rest, and the search's trials take a coarser mesh. The other methods are such single points on r²SCAN's deciding structures, on 27 k-points, scaled to their own volume of CuAl2: PBEsol (360 eV, lengths × 1.0011) and RPBE (360 eV, lengths × 1.0199). Lengths, charges and moments are r²SCAN's. A route is a chain of hops that carries P on without end, at least partly along the named direction, and its migration barrier is its highest point over that defect's lowest form. A guest and its vacancy or extra atom travel together, within about half the cell's width, so routes on which they part are left out. Of the host's atoms only Al was sent from site to site, so forms and routes with antisites weren't sought, though any that turned up count. They could raise or lower the barrier. Each migration barrier counts from the lowest state in its own cell, so where the boundary binds the mover it can have a higher one than the crystal and still carry more.", "known_errors": "In random cases without a gap, a second search, twice as hard and on another potential, changed the easiest direction's value by 0.03 eV on average (2% of the mean value), and by over 0.1 eV in 4 of 32, and the other direction's by 0.02 eV on average (1% of the mean value), and by over 0.1 eV in 3 of 32. In tests, mostly of metals' grain boundaries, a new search in a cell of about twice the area changed the easiest direction's value by 0.15 eV on average (8% of the mean value), and by over 0.1 eV in 7 of 12, and the other direction's by 0.13 eV on average (6% of the mean value), and by over 0.1 eV in 3 of 11. One ordered boundary or interface at 0 K isn't a real one, which is more disordered and has many routes. ", "lab_check": "Too few measurements could be compared to pass or fail our migration barriers in conducting compounds. The mean error of r²SCAN was 1.56 eV for 3 loosely measured activation energies of guests in films of TiN (205% of their size, with all of ours too high). Such measurements disagree widely, and a film may have open gaps between its grains.", "clean_boundary": {"method": "r²SCAN", "crystal": "θ phase", "disorientation_deg": 68.16, "energy_J_m2": 0.283, "excess_volume_A": -0.0, "work_of_separation_J_m2": 2.2, "roomiest_hole_radius_A": 2.11, "roomiest_hole_radius_in_the_bulk_A": 1.85, "repeat_in_coincidence_cells": 1, "found_by": "A search of 873 trials on interatomic potentials, ranked by the learned PET-MAD, varied the grains' slide, the boundary's number of atoms and its repeat, at the crystal's composition. r²SCAN relaxed the lowest candidates, and this is the lowest of those that ended soundly, or the simplest that ties with it."}, "doubts": ["At the boundary a lone Al vacancy's lowest form has antisites in r²SCAN. Those weren't sought systematically beside the guest, so the pair may be only metastable, and its values don't compare with that vacancy's."], "in_the_perfect_crystal": [{"defect": "P in place of Al, with one Al vacancy", "searched": {"PET-MAD": {"starts": 122, "forms": 37, "paths": 229}, "r²SCAN": {"forms": 7, "paths": 2, "further_tops_looked_at": 6}}, "forms": [{"form": "A", "P": {"neighbours_A": {"Cu": [2.34, 2.35], "Al": [2.42, 2.43, 2.44]}, "next_atom_beyond_those_A": 3.18, "Voronoi_volume_A3": 16.7, "from_the_nearest_Al_site_A": 0.93, "Bader_charge_e": -1.66}, "emptiest_Al_site_before_it_was_emptied": {"neighbours_A": {"Cu": [2.56, 2.56, 2.56, 2.56], "Al": [2.7, 2.85, 2.85, 3.07, 3.07, 3.07, 3.07, 3.19, 3.19, 3.19, 3.19]}, "next_atom_beyond_those_A": 4.24, "Voronoi_volume_A3": 15.6}, "nearest_atom_to_that_site_now_A": 2.42, "P_to_that_A": 2.42, "over_the_lowest_form_eV": {"r²SCAN": 0.0}}, {"form": "B", "P": {"neighbours_A": {"Cu": [2.31, 2.42], "Al": [2.38, 2.42, 2.57]}, "next_atom_beyond_those_A": 3.08, "Voronoi_volume_A3": 17.2, "from_the_nearest_Al_site_A": 0.98, "Bader_charge_e": -1.51}, "emptiest_Al_site_before_it_was_emptied": {"neighbours_A": {"Cu": [2.56, 2.56, 2.56, 2.56], "Al": [2.7, 2.85, 2.85, 3.07, 3.07, 3.07, 3.07, 3.19, 3.19, 3.19, 3.19]}, "next_atom_beyond_those_A": 4.24, "Voronoi_volume_A3": 15.6}, "nearest_atom_to_that_site_now_A": 2.18, "P_to_that_A": 2.18, "over_the_lowest_form_eV": {"r²SCAN": 0.18}}, {"form": "C", "P": {"neighbours_A": {"Cu": [2.41, 2.48, 2.56, 2.58], "Al": [2.49, 2.72]}, "next_atom_beyond_those_A": 3.04, "Voronoi_volume_A3": 16.0, "from_the_nearest_Al_site_A": 0.2, "Bader_charge_e": -1.13}, "emptiest_Al_site_before_it_was_emptied": {"neighbours_A": {"Cu": [2.56, 2.56, 2.56, 2.56], "Al": [2.7, 2.85, 2.85, 3.07, 3.07, 3.07, 3.07, 3.19, 3.19, 3.19, 3.19]}, "next_atom_beyond_those_A": 4.24, "Voronoi_volume_A3": 15.6}, "nearest_atom_to_that_site_now_A": 2.54, "P_to_that_A": 2.88, "over_the_lowest_form_eV": {"r²SCAN": 0.23}}, {"form": "D", "P": {"neighbours_A": {"Cu": [2.42, 2.42, 2.58, 2.61], "Al": [2.48, 2.85, 2.89]}, "next_atom_beyond_those_A": 3.03, "Voronoi_volume_A3": 15.4, "from_the_nearest_Al_site_A": 0.14, "Bader_charge_e": -1.12}, "emptiest_Al_site_before_it_was_emptied": {"neighbours_A": {"Cu": [2.56, 2.56, 2.56, 2.56], "Al": [2.7, 2.85, 2.85, 3.07, 3.07, 3.07, 3.07, 3.19, 3.19, 3.19, 3.19]}, "next_atom_beyond_those_A": 4.24, "Voronoi_volume_A3": 15.6}, "nearest_atom_to_that_site_now_A": 2.56, "P_to_that_A": 3.06, "over_the_lowest_form_eV": {"r²SCAN": 0.23}}], "main_hops": [{"hop": 1, "between_forms": ["B", "C"], "atoms_that_move_A": [["P", 2.01]], "P_at_the_top": {"neighbours_A": {"Cu": [2.25], "Al": [2.36, 2.36, 2.65, 2.66]}, "next_atom_beyond_those_A": 3.07, "Voronoi_volume_A3": 18.1, "Bader_charge_e": -1.61}, "top_over_its_two_ends_eV": {"r²SCAN": [0.16, 0.11]}, "top_over_the_lowest_form_eV": {"r²SCAN": 0.33}}, {"hop": 2, "between_forms": ["B", "D"], "atoms_that_move_A": [["Al", 2.8], ["P", 0.98]], "P_at_the_top": {"neighbours_A": {"Cu": [2.38, 2.45], "Al": [2.46, 2.46, 2.49, 2.63]}, "next_atom_beyond_those_A": 3.0, "Voronoi_volume_A3": 16.0, "Bader_charge_e": -1.69}, "top_over_its_two_ends_eV": {"r²SCAN": [0.74, 0.69]}, "top_over_the_lowest_form_eV": {"r²SCAN": 0.92}}], "lowest_route_in_any_direction": {"hops_in_a_repeat": 8, "repeat_A": 4.8, "highest_hop": 2, "migration_barrier_eV": {"r²SCAN": 0.92, "PBEsol": 0.83, "RPBE": 0.81}}}], "at_the_boundary": [{"defect": "P in place of Al, with one Al vacancy", "searched": {"PET-MAD": {"starts": 700, "forms": 427, "paths": 1172}, "r²SCAN": {"forms": 47, "paths": 17, "further_tops_looked_at": 37}}, "forms": [{"form": "A", "P": {"height_A": 2.05, "neighbours_A": {"Cu": [2.32, 2.33], "Al": [2.42, 2.44, 2.48]}, "next_atom_beyond_those_A": 2.99, "Voronoi_volume_A3": 16.1, "from_the_nearest_Al_site_A": 0.82, "Bader_charge_e": -1.7}, "emptiest_Al_site_before_it_was_emptied": {"height_A": 1.32, "neighbours_A": {"Cu": [2.46, 2.49, 2.55, 2.56], "Al": [2.63, 2.86, 2.87, 3.06, 3.06, 3.07, 3.09]}, "next_atom_beyond_those_A": 3.13, "Voronoi_volume_A3": 15.5}, "nearest_atom_to_that_site_now_A": 2.38, "P_to_that_A": 2.38, "over_the_lowest_form_eV": {"r²SCAN": 0.0}}, {"form": "B", "P": {"height_A": 1.87, "neighbours_A": {"Cu": [2.27, 2.28], "Al": [2.39, 2.42, 2.42]}, "next_atom_beyond_those_A": 3.19, "Voronoi_volume_A3": 16.4, "from_the_nearest_Al_site_A": 1.08, "Bader_charge_e": -1.7}, "emptiest_Al_site_before_it_was_emptied": {"height_A": 1.07, "neighbours_A": {"Cu": [2.48, 2.51, 2.53, 2.63, 2.78], "Al": [2.74, 2.84, 2.9, 3.04, 3.05, 3.06, 3.08]}, "next_atom_beyond_those_A": 3.14, "Voronoi_volume_A3": 15.3}, "nearest_atom_to_that_site_now_A": 2.5, "P_to_that_A": 2.5, "over_the_lowest_form_eV": {"r²SCAN": 0.01}}, {"form": "C", "P": {"height_A": 0.17, "neighbours_A": {"Cu": [2.31], "Al": [2.45, 2.46, 2.58, 2.75]}, "next_atom_beyond_those_A": 2.99, "Voronoi_volume_A3": 17.8, "from_the_nearest_Al_site_A": 1.2}, "emptiest_Al_site_before_it_was_emptied": {"height_A": 1.02, "neighbours_A": {"Cu": [2.45, 2.49, 2.52], "Al": [2.7, 2.73, 2.74, 2.8, 2.94, 2.98, 3.04, 3.07]}, "next_atom_beyond_those_A": 3.17, "Voronoi_volume_A3": 15.2}, "nearest_atom_to_that_site_now_A": 1.95, "P_to_that_A": 1.95, "over_the_lowest_form_eV": {"r²SCAN": 0.47}}, {"form": "D", "P": {"height_A": 0.09, "neighbours_A": {"Cu": [2.29], "Al": [2.4, 2.42, 2.45, 2.46, 2.67]}, "next_atom_beyond_those_A": 3.55, "Voronoi_volume_A3": 17.8, "from_the_nearest_Al_site_A": 1.88}, "emptiest_Al_site_before_it_was_emptied": {"height_A": 1.7, "neighbours_A": {"Cu": [2.54, 2.54, 2.55, 2.58], "Al": [2.73, 2.8, 2.82, 2.93, 2.98, 3.07, 3.13, 3.18, 3.2, 3.25]}, "next_atom_beyond_those_A": 3.67, "Voronoi_volume_A3": 15.6}, "nearest_atom_to_that_site_now_A": 2.02, "P_to_that_A": 2.02, "over_the_lowest_form_eV": {"r²SCAN": 0.5}}, {"form": "E", "P": {"height_A": 0.14, "neighbours_A": {"Cu": [2.32], "Al": [2.37, 2.4, 2.43, 2.44]}, "next_atom_beyond_those_A": 2.99, "Voronoi_volume_A3": 17.7, "from_the_nearest_Al_site_A": 1.67, "Bader_charge_e": -2.08}, "emptiest_Al_site_before_it_was_emptied": {"height_A": 1.02, "neighbours_A": {"Cu": [2.45, 2.49, 2.52], "Al": [2.7, 2.73, 2.74, 2.8, 2.94, 2.98, 3.04, 3.07]}, "next_atom_beyond_those_A": 3.17, "Voronoi_volume_A3": 15.2}, "nearest_atom_to_that_site_now_A": 2.4, "P_to_that_A": 2.54, "over_the_lowest_form_eV": {"r²SCAN": 0.63}}], "main_hops": [{"hop": 1, "between_forms": ["one that isn't listed", "one that isn't listed"], "atoms_that_move_A": [["Al", 2.73]], "Al_at_the_top": {"height_A": 1.37, "neighbours_A": {"Cu": [2.31, 2.34]}, "next_atom_beyond_those_A": 2.71, "Voronoi_volume_A3": 18.5, "Bader_charge_e": 1.26}, "top_over_the_lowest_form_eV": {"r²SCAN": 0.96}}, {"hop": 2, "between_forms": ["one that isn't listed", "one that isn't listed"], "atoms_that_move_A": [["Al", 2.4], ["P", 1.18]], "P_at_the_top": {"height_A": 1.57, "neighbours_A": {"Cu": [2.31, 2.52], "Al": [2.42, 2.48, 2.48, 2.72]}, "next_atom_beyond_those_A": 3.24, "Voronoi_volume_A3": 16.6, "Bader_charge_e": -1.77}, "top_over_the_lowest_form_eV": {"r²SCAN": 0.96}}, {"hop": 3, "between_forms": ["D", "C"], "atoms_that_move_A": [["Al", 2.52], ["P", 1.39]], "P_at_the_top": {"height_A": 0.1, "neighbours_A": {"Cu": [2.26], "Al": [2.41, 2.43, 2.44, 2.44, 2.64]}, "next_atom_beyond_those_A": 3.43, "Voronoi_volume_A3": 16.8}, "top_over_its_two_ends_eV": {"r²SCAN": [0.47, 0.5]}, "top_over_the_lowest_form_eV": {"r²SCAN": 0.97}}, {"hop": 4, "between_forms": ["D", "E"], "atoms_that_move_A": [["Al", 2.6]], "Al_at_the_top": {"height_A": 1.88, "neighbours_A": {"P": [2.34], "Al": [2.56, 2.64, 2.74, 2.91], "Cu": [2.69, 2.72, 2.98]}, "next_atom_beyond_those_A": 3.07, "Voronoi_volume_A3": 17.6, "Bader_charge_e": 0.9}, "top_over_its_two_ends_eV": {"r²SCAN": [0.51, 0.38]}, "top_over_the_lowest_form_eV": {"r²SCAN": 1.01}}], "lowest_route_along_[01-1]": {"highest_hop": 4, "migration_barrier_eV": {"r²SCAN": 1.01, "PBEsol": 1.09, "RPBE": 0.91}}, "lowest_route_along_the_normal_to_[01-1]": {"highest_hop": 4, "migration_barrier_eV": {"r²SCAN": 1.01, "PBEsol": 1.09, "RPBE": 0.91}}}], "result": {"in the perfect crystal": {"migration_barrier_eV": {"r²SCAN": 0.92, "PBEsol": 0.83, "RPBE": 0.81}}, "along [01-1]": {"migration_barrier_eV": {"r²SCAN": 1.01, "PBEsol": 1.09, "RPBE": 0.91}}, "along the normal to [01-1]": {"migration_barrier_eV": {"r²SCAN": 1.01, "PBEsol": 1.09, "RPBE": 0.91}}, "segregation_energy_eV_negative_if_bound": {"r²SCAN": -0.65, "PBEsol": -0.68, "RPBE": -0.6}, "easiest_top_over_the_lowest_state_in_the_perfect_crystal_eV": {"r²SCAN": 0.36, "PBEsol": 0.42, "RPBE": 0.31}, "easiest_direction_less_the_perfect_crystal_eV": {"r²SCAN": 0.1, "PBEsol": 0.26, "RPBE": 0.1}, "agreement": "The methods agree on the sign. In r²SCAN, PBEsol and RPBE the migration barrier is higher along the boundary. They span 0.16 eV, or 62% of the largest.", "with_the_segregation_energy_counted": {"about": "That difference plus the segregation energy is the change in the activation energy of the flux that this defect carries, while it's dilute and in equilibrium with the perfect crystal. A strongly bound one soon fills its sites, and then gains less. Another defect may carry more.", "easiest_direction_less_the_perfect_crystal_eV": {"r²SCAN": -0.56, "PBEsol": -0.41, "RPBE": -0.5}, "agreement": "The methods agree on the sign. In r²SCAN, PBEsol and RPBE that flux has a lower activation energy along the boundary. They span 0.15 eV, or 27% of the largest."}, "log10_rates": {"about": "The common logarithm of (kT/h) exp(−E/kT), per second, with that migration barrier as E. The prefactor is assumed, and entropies and correlation are left out, so it may be off by a few powers of ten. It's for a defect that is already there.", "at_100_C": {"easiest direction": {"r²SCAN": -0.8, "PBEsol": -1.8, "RPBE": 0.6, "spread": 2.4}, "perfect crystal": {"r²SCAN": 0.5, "PBEsol": 1.7, "RPBE": 2.0, "spread": 1.5}}, "at_400_C": {"easiest direction": {"r²SCAN": 5.6, "PBEsol": 5.0, "RPBE": 6.3, "spread": 1.3}, "perfect crystal": {"r²SCAN": 6.3, "PBEsol": 6.9, "RPBE": 7.1, "spread": 0.8}}}}, "structures": {"of": "P in place of Al, with one Al vacancy, at the boundary, relaxed in r²SCAN", "cell_A": [[6.8402, -4.8015, 0.0], [1.689, 9.603, 0.0], [0.0, 0.0, 28.1067]], "boundary_at_z_A": 14.05, "symbols": "Cu Cu Cu Cu Cu Cu Cu Cu Al Al Al Al Al Al Al Al Al Al Al Al Al Al Al Al Cu Cu Cu Cu Cu Cu Cu Cu Cu Cu Cu Cu Cu Cu Cu Cu Cu Cu Cu Cu Cu Cu Cu Cu Cu Cu Cu Cu Cu Cu Cu Cu Cu Cu Cu Cu Cu Cu Cu Cu Al Al Al Al Al Al Al Al Al Al Al Al Al Al Al Al Al Al Al Al Al Al Al Al Al Al Al Al Al Al Al Al Al Al Al Al Al Al Al Al Al Al Al Al Al Al Al Al Al Al Al Al Al Al Al Al Al Al Al Al Al Al Al Al Al Al Al Al Al Al Al Al Al Al Al Al Al Al P", "lowest_form_A": [[1.46, 2.08, 0.71], [7.63, 3.55, 1.82], [1.59, 2.34, 26.37], [3.09, 0.71, 27.65], [2.31, 6.88, 0.71], [8.48, 8.35, 1.82], [2.43, 7.14, 26.37], [3.93, 5.51, 27.65], [5.3, 4.05, 1.02], [6.82, 1.18, 1.32], [2.38, 4.43, 1.5], [3.8, 1.88, 1.7], [5.43, 0.67, 26.75], [0.71, 0.08, 27.03], [3.82, 3.08, 27.09], [7.02, 2.82, 27.39], [6.14, 8.85, 1.02], [7.67, 5.98, 1.32], [3.22, 9.23, 1.5], [4.64, 6.68, 1.7], [6.27, 5.47, 26.75], [1.55, 4.88, 27.03], [4.67, 7.88, 27.09], [7.87, 7.62, 27.39], [5.31, 0.29, 3.06], [3.79, 1.75, 4.24], [2.27, 3.2, 5.41], [8.46, 4.69, 6.58], [6.1, 1.35, 7.74], [4.59, 2.83, 8.91], [3.09, 4.27, 10.11], [0.76, 0.96, 11.32], [6.89, 2.43, 12.36], [5.43, 4.1, 13.6], [7.07, 2.76, 14.78], [0.88, 1.19, 15.83], [3.27, 4.52, 17.14], [4.77, 3.01, 18.29], [6.3, 1.57, 19.44], [0.09, 0.12, 20.62], [2.44, 3.44, 21.78], [3.93, 1.97, 22.96], [5.42, 0.54, 24.16], [7.76, 3.89, 25.31], [6.16, 5.09, 3.06], [4.63, 6.56, 4.24], [3.11, 8.01, 5.41], [9.3, 9.48, 6.57], [6.94, 6.15, 7.75], [5.43, 7.63, 8.92], [3.92, 9.08, 10.11], [1.56, 5.72, 11.25], [7.75, 7.29, 12.39], [6.18, 8.87, 13.55], [7.92, 7.65, 14.83], [1.7, 6.0, 15.91], [4.11, 9.29, 17.1], [5.64, 7.86, 18.28], [7.13, 6.4, 19.47], [0.94, 4.91, 20.63], [3.27, 8.26, 21.8], [4.78, 6.78, 22.95], [6.25, 5.34, 24.16], [8.6, 8.69, 25.31], [1.45, 2.05, 3.26], [3.83, 4.22, 3.69], [6.14, 2.61, 3.71], [8.46, 4.71, 4.02], [5.27, 0.21, 5.62], [7.61, 2.36, 5.95], [2.29, 0.74, 6.07], [4.62, 2.9, 6.36], [2.25, 3.14, 7.97], [3.75, 0.5, 8.32], [6.93, 3.68, 8.37], [0.75, 1.02, 8.74], [6.08, 1.3, 10.27], [0.74, 3.41, 10.6], [3.11, 1.8, 10.77], [5.43, 3.99, 11.04], [3.08, 4.16, 12.66], [7.83, 4.71, 13.0], [4.64, 1.73, 13.06], [1.47, 2.13, 13.48], [3.19, 0.74, 15.04], [4.69, 2.96, 15.74], [7.08, 2.8, 17.31], [4.78, 0.58, 17.6], [2.42, 2.2, 17.62], [0.11, 0.05, 18.07], [3.35, 4.58, 19.7], [0.97, 2.42, 19.96], [6.28, 4.04, 20.11], [3.93, 1.89, 20.4], [6.28, 1.66, 22.01], [4.78, 4.3, 22.35], [1.6, 1.12, 22.41], [7.76, 3.8, 22.75], [2.43, 3.5, 24.32], [7.75, 1.41, 24.6], [5.37, 3.01, 24.82], [3.08, 0.81, 25.09], [2.29, 6.85, 3.27], [4.68, 9.03, 3.69], [6.99, 7.41, 3.71], [9.31, 9.51, 4.01], [6.12, 5.02, 5.62], [8.45, 7.16, 5.95], [3.12, 5.54, 6.06], [5.46, 7.7, 6.37], [3.09, 7.94, 7.97], [4.59, 5.3, 8.3], [7.78, 8.48, 8.37], [1.6, 5.81, 8.7], [6.94, 6.12, 10.31], [1.59, 8.22, 10.58], [3.94, 6.6, 10.74], [6.26, 8.8, 11.03], [3.87, 8.96, 12.68], [8.62, 9.57, 13.14], [5.48, 6.51, 13.01], [2.32, 6.77, 13.33], [4.0, 5.52, 15.06], [2.54, 8.36, 15.41], [6.99, 5.22, 15.52], [5.51, 7.67, 15.72], [7.97, 7.42, 17.33], [5.57, 5.37, 17.75], [3.27, 6.96, 17.76], [1.06, 4.84, 18.15], [4.12, 9.38, 19.65], [1.79, 7.25, 19.99], [7.11, 8.88, 20.09], [4.78, 6.74, 20.4], [7.13, 6.48, 22.02], [5.62, 9.11, 22.34], [2.44, 5.92, 22.41], [8.61, 8.61, 22.75], [3.27, 8.3, 24.33], [8.59, 6.21, 24.6], [6.22, 7.81, 24.82], [3.92, 5.61, 25.09], [6.58, -0.05, 16.1]], "top_of_the_easiest_route_A": [[1.46, 2.08, 0.71], [7.63, 3.55, 1.82], [1.59, 2.34, 26.37], [3.09, 0.71, 27.65], [2.31, 6.88, 0.71], [8.48, 8.35, 1.82], [2.43, 7.14, 26.37], [3.93, 5.51, 27.65], [5.3, 4.05, 1.02], [6.82, 1.18, 1.32], [2.38, 4.43, 1.5], [3.8, 1.88, 1.7], [5.43, 0.67, 26.75], [0.71, 0.08, 27.03], [3.82, 3.08, 27.09], [7.02, 2.82, 27.39], [6.14, 8.85, 1.02], [7.67, 5.98, 1.32], [3.22, 9.23, 1.5], [4.64, 6.68, 1.7], [6.27, 5.47, 26.75], [1.55, 4.88, 27.03], [4.67, 7.88, 27.09], [7.87, 7.62, 27.39], [5.33, 0.28, 3.05], [3.81, 1.72, 4.23], [2.3, 3.16, 5.39], [8.49, 4.63, 6.55], [6.16, 1.28, 7.69], [4.66, 2.76, 8.83], [3.16, 4.2, 10.04], [0.86, 0.84, 11.28], [6.94, 2.36, 12.31], [5.45, 4.05, 13.53], [7.24, 2.89, 14.72], [0.95, 1.35, 16.0], [3.17, 4.64, 17.23], [4.68, 3.08, 18.23], [6.24, 1.7, 19.47], [0.03, 0.16, 20.62], [2.38, 3.5, 21.82], [3.9, 2.01, 22.97], [5.39, 0.56, 24.18], [7.74, 3.9, 25.32], [6.17, 5.08, 3.06], [4.65, 6.52, 4.23], [3.15, 7.97, 5.4], [9.34, 9.42, 6.55], [7.01, 6.08, 7.72], [5.49, 7.52, 8.9], [3.99, 8.95, 10.07], [1.64, 5.64, 11.21], [7.84, 7.16, 12.35], [6.32, 8.83, 13.57], [7.98, 7.63, 14.8], [1.82, 6.17, 15.85], [4.18, 9.49, 17.07], [5.58, 7.91, 18.29], [7.06, 6.43, 19.47], [0.87, 4.99, 20.66], [3.23, 8.29, 21.79], [4.74, 6.81, 22.96], [6.24, 5.36, 24.17], [8.59, 8.71, 25.32], [1.45, 2.03, 3.25], [3.85, 4.19, 3.66], [6.16, 2.59, 3.7], [8.49, 4.68, 4.0], [5.3, 0.16, 5.59], [7.66, 2.3, 5.92], [2.32, 0.7, 6.06], [4.66, 2.84, 6.32], [2.3, 3.06, 7.93], [3.82, 0.39, 8.26], [6.99, 3.61, 8.34], [0.83, 0.92, 8.69], [6.14, 1.21, 10.22], [0.86, 3.3, 10.55], [3.16, 1.71, 10.58], [5.48, 3.9, 10.95], [7.77, 4.62, 12.88], [4.7, 1.48, 12.75], [1.42, 1.7, 13.56], [3.87, 1.94, 15.93], [1.61, 3.74, 15.55], [6.18, 0.55, 15.43], [6.99, 2.85, 17.22], [4.84, 0.53, 17.84], [2.26, 2.32, 17.99], [0.08, 0.13, 18.07], [3.22, 4.64, 19.72], [0.8, 2.51, 20.13], [6.19, 4.12, 20.1], [3.89, 1.97, 20.43], [6.24, 1.72, 22.04], [4.73, 4.34, 22.37], [1.56, 1.16, 22.43], [7.73, 3.84, 22.76], [2.4, 3.52, 24.34], [7.73, 1.43, 24.62], [5.36, 3.03, 24.82], [3.07, 0.82, 25.09], [2.3, 6.83, 3.26], [4.7, 8.99, 3.67], [7.0, 7.39, 3.7], [9.33, 9.48, 4.0], [6.15, 4.98, 5.6], [8.49, 7.1, 5.92], [3.16, 5.49, 6.04], [5.51, 7.64, 6.35], [3.14, 7.86, 7.94], [4.65, 5.22, 8.26], [7.84, 8.4, 8.36], [1.66, 5.73, 8.67], [7.04, 6.03, 10.26], [1.66, 8.1, 10.54], [4.01, 6.47, 10.77], [6.35, 8.68, 11.0], [4.03, 8.87, 12.64], [8.68, 9.44, 12.9], [5.54, 6.5, 13.07], [2.42, 6.68, 13.31], [4.13, 5.47, 15.13], [2.76, 8.59, 15.2], [7.08, 5.25, 15.52], [5.6, 7.81, 15.75], [7.92, 7.62, 17.36], [5.51, 5.43, 17.7], [3.22, 7.16, 17.73], [0.88, 5.02, 18.09], [4.08, 9.44, 19.67], [1.73, 7.31, 19.98], [7.06, 8.9, 20.19], [4.72, 6.76, 20.41], [7.07, 6.5, 22.03], [5.56, 9.15, 22.39], [2.4, 5.97, 22.42], [8.57, 8.64, 22.78], [3.24, 8.32, 24.33], [8.57, 6.22, 24.62], [6.21, 7.83, 24.82], [3.91, 5.62, 25.09], [3.4, 3.12, 13.96]]}, "run_times": ["search for forms and paths on the learned potential PET-MAD (143 atoms): 4,788 s on 16 vCPUs (Intel Xeon).", "r²SCAN relaxations of forms, paths and saddles in the DFT code, 16 runs (95 to 143 atoms): 139 to 598 s each on 8 vCPUs (AMD EPYC, AMD EPYC 9755, Intel Xeon).", "force constants on the learned potential PET-MAD, from which DFT's optimiser starts, 45 runs (143 atoms): 32 to 188 s each on 8 vCPUs (AMD EPYC, Intel Xeon).", "search for forms and paths on the learned potential PET-MAD, 17 runs (95 to 143 atoms): 3 to 945 s each on 8 vCPUs (AMD EPYC, Intel Xeon).", "r²SCAN relaxations of forms, paths and saddles in the DFT code, 48 runs (143 atoms): 9 to 69 s each on one H100.", "r²SCAN single point, with a search for lower electronic states, in the DFT code, 9 runs (143 atoms): 33 to 43 s each on one H100.", "PBEsol stresses of the perfect crystal, for its lattice, in the DFT code (6 atoms): 51 s on 16 vCPUs (AMD EPYC).", "PBEsol single point, with a search for lower electronic states, in the DFT code, 4 runs (143 atoms): 18 to 27 s each on one H100.", "RPBE stresses of the perfect crystal, for its lattice, in the DFT code (6 atoms): 49 s on 16 vCPUs (AMD EPYC).", "RPBE single point, with a search for lower electronic states, in the DFT code, 4 runs (143 atoms): 18 to 25 s each on one H100.", "r²SCAN single point, with a search for lower electronic states, in the DFT code (144 atoms): 30 s on one H200.", "PBEsol single point, with a search for lower electronic states, in the DFT code (144 atoms): 15 s on one H200.", "RPBE single point, with a search for lower electronic states, in the DFT code (144 atoms): 20 s on one H200.", "r²SCAN single point, with a search for lower electronic states, in the DFT code, 7 runs (95 to 96 atoms): 247 to 473 s each on 8 vCPUs (AMD EPYC, AMD EPYC 9755).", "PBEsol single point, with a search for lower electronic states, in the DFT code, 3 runs (95 to 96 atoms): 120 to 130 s each on 8 vCPUs (AMD EPYC).", "RPBE single point, with a search for lower electronic states, in the DFT code, 3 runs (95 to 96 atoms): 129 to 149 s each on 8 vCPUs (AMD EPYC, AMD EPYC 9755)."]}